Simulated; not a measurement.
{"formula": "CsZrPS5", "space_group": "P-1", "property": "orbital make-up of the electronic states", "method": {"name": "r²SCAN+rVV10, with Löwdin's projections of the states", "program": "our DFT code", "known_error": "In our tests on 61 crystals, our DFT code and VASP agreed within 0.05 eV on a centre and 1 point on a share nine times in ten, but another choice of orbitals often changes a share by 10 to 60% of itself, and typically moves a centre by 0.1 eV, or by 0.3 for an early metal's d and 0.7 for a metal's p."}, "notes": ["Our DFT code projects the states on free atoms' orbitals, made orthogonal by Löwdin's method, and our own script averages over energy, so counts and shares are approximate.", "A shell's centre is the mean energy of the middle 80% of its filled states, over all its element's atoms, and its marks are the means around their 10% and 90% points. Its count includes its share of the bonds, so a formally empty shell has one too.", "Energies are from the valence-band top, and states are counted down to −17 eV. A shell may have gaps between its marks, so its centre is a mean and needn't be a level. Weight in a distant band can pull a mark far out, and the centre too.", "The shares of the highest filled and the lowest empty state are means over any states that are degenerate with them. Those within 0.3 eV can differ, since a flatter band nearby can outweigh that state.", "The rest of the states lies in shells that aren't named, such as most elements' outer s, or in no orbital, as between the atoms. Most metals' empty p shells aren't projected on, so their neighbours' counts and shares take in part of that weight.", "The empty d shell of Cs isn't projected on, so the other atoms' shares take in part of that weight.", "These states are calculated without spin–orbit coupling, which would split Cs 5p.", "The remaining notes are on the crystal's structure and ground state.", "The gap in r²SCAN+rVV10 is typically 20 to 30% too narrow, by our tests."], "caution": "The crystal's structure or ground state is in some doubt; see the notes after the results.", "structure": {"cell": {"a": 6.633, "b": 7.526, "c": 9.255, "alpha": 104.8, "beta": 97.99, "gamma": 91.69}, "sites": [["Cs", "2i", 0.2369, 0.1729, 0.4858], ["Zr", "2i", -0.002, 0.2271, 0.0012], ["P", "2i", 0.2187, 0.5916, 0.2707], ["S", "2i", 0.0919, 0.446, 0.8227], ["S", "2i", 0.1667, 0.9647, 0.8658], ["S", "2i", 0.2587, 0.6662, 0.4939], ["S", "2i", 0.3388, 0.7857, 0.1784], ["S", "2i", 0.3361, 0.3458, 0.1766]], "relaxed_in": "r²SCAN+rVV10", "starting_structure": "a guess, made by putting other elements into another crystal's structure, and relaxing or resizing it with learned potentials"}, "values": {"filled_shells": {"Cs 5p": {"electrons_per_atom": 6.0, "centre_eV": -7.22, "lower_mark_eV": -7.6, "upper_mark_eV": -6.9}, "Zr 4d": {"electrons_per_atom": 2.6, "centre_eV": null, "lower_mark_eV": null, "upper_mark_eV": -1.0}, "P 3p": {"electrons_per_atom": 2.8, "centre_eV": null, "lower_mark_eV": null, "upper_mark_eV": -4.0}, "S 3p": {"electrons_per_atom": 4.6, "centre_eV": -1.96, "lower_mark_eV": -5.1, "upper_mark_eV": -0.4}}, "shares_within_0.3_eV_of_the_valence_band_top_percent": {"S 3p": 96, "Zr 4d": 2, "the rest": 2}, "shares_within_0.3_eV_of_the_conduction_band_bottom_percent": {"Zr 4d": 76, "S 3p": 16, "the rest": 8}, "shares_of_the_highest_filled_state_percent": {"S 3p": 98, "the rest": 2}, "shares_of_the_lowest_empty_state_percent": {"Zr 4d": 76, "S 3p": 15, "P 3p": 1, "the rest": 9}}, "ground_state": {"method": "r²SCAN+rVV10", "program": "our DFT code", "energy_above_hull_meV_per_atom": 0, "magnetic_order": "none"}, "notes_on_the_results": {"notes": ["Part of Zr 4d lies far down, among the s bands, which pull its lower mark down to −9.6 eV, and can pull its centre too, which comes out at −2.81 eV, so neither is given as a value.", "Part of P 3p lies far down, among the s bands, which pull its lower mark down to −12.6 eV, and can pull its centre too, which comes out at −7.42 eV, so neither is given as a value.", "The highest energy at which Cs 5p holds most of the states is −6.84 eV, and the next band begins 1.90 eV above that.", "The remaining notes are on the crystal's structure and ground state.", "The crystal's relaxation moved far from the starting structure."]}, "run_times": {"this_property": ["Our DFT code, r²SCAN+rVV10 single point with density of states (16 atoms, 48 k-points, 504-point k-mesh for the density of states): 39 s on 16 vCPUs (AMD EPYC)."]}}